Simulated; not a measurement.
{"material": "Fm-3m Ag(100) on Pn-3m SiC₂N₄(100)", "family": "metals on semiconductors and insulators", "design": {"substrate": "SiC2N4", "film": "Ag", "fit": 1}, "method": "One abrupt interface between two stoichiometric slabs in vacuum, at 0 K, with the film strained to the substrate. Indices are on the axes of each space group's standard setting. Each crystal was relaxed beforehand in r²SCAN+rVV10 in VASP. The learned potential PET-MAD ranked its faces and endings, and with D3 chose the arrangement, and but for magnetic metals and some other magnets set the film's thinning and inner displacements and each slab's far face, which DFT holds as they are. r²SCAN+rVV10 in our DFT code (PAW, 480 eV, dipole correction) relaxed up to 6 Å on each side of the interface, and the same atoms of each slab alone, for up to three pairs of endings. The values are those of the pair with the highest work of separation less the cost of its two cuts, which is the potential's less what the bare slabs gain in DFT. Band edges are those of the unstrained bulk crystals in HSE06, plus any spin–orbit shift from r²SCAN in VASP, lined up by the atoms' potentials in each slab's middle, and followed to the interface along any field there.", "check_against_measurements": {"summary": "The barriers were compared with published measurements on 249 pairs, whatever face was measured and with a pair's two barriers related by its measured gap, and were 0.45 eV off for electrons and 0.53 for holes (root mean square), with the largest misses on wide gaps. Their differences between two substrates under one metal beat predicting none, though for electrons only narrowly without the gaps of over 5 eV, but those between two metals on one substrate didn't: they were 0.44 eV off against 0.38, though 70% of those measured at 0.2 eV or more had the right sign. The works were compared with those of 62 pairs, mostly from liquid drops on ceramics or glass and then raised by 28% (the median by which the solid metals' calculated surface energies exceed their liquids' measured surface tensions), and were 0.76 J/m² too high on average, most of all on nitrides, SiC and diamond, and their differences were worse than predicting none (1.04 against 0.54 J/m²). The dipole is unchecked. Where two metals' barriers were calculated to differ by 0.65 eV or more, the measured difference was typically a third of that, so a ranking of metals is the calculation's, and may not hold in real contacts. The 25 electron barriers that were calculated at 0.6 eV or less, with 1.5 eV or more for holes, were 0.5 eV too low on average. About a fifth of the library was added after this comparison: most of its magnets, ordered alloys and semimetals, every crystal of over 24 atoms, and those with Pr, Nd or a noble gas. Eleven electron barriers with those metals, seven of them Cr's, were then 0.77 eV off, or 0.43 without Cr on BN, which was 2.2 eV too low. Three more were stopped unfinished.", "properties": {"electron barrier": {"bar": "missed, with an error in a change of substrate of 0.63 eV, against a bar of 0.40 and 1.31 for predicting no change", "least_change_taken_as_resolved": "0.65 eV"}, "hole barrier": {"bar": "missed, with an error in a change of substrate of 0.80 eV, against a bar of 0.40 and 1.71 for predicting no change", "least_change_taken_as_resolved": "0.8 eV"}}, "failed": {"a barrier's change between two metals on one substrate": "an error of 0.44 eV, against a bar of 0.40 and 0.38 for predicting no change", "work of separation": "an error in a change of 1.04 J/m², against a bar of 0.45 and 0.54 for predicting no change"}}, "known_limit": "Against measurements of liquid metals on crystals with a gap, this method's works of separation did worse than predicting no change. They are those of ideal, clean faces, and can be many times the measured ones, above all on diamond, SiC and nitrides.", "warnings": ["Nothing tests how far the two crystals would react in time, or whether this interface could be grown. Other faces, endings or oxygen contents can give very different values."], "caution": "Some of these results are doubtful; see the notes after them.", "substrate": {"formula": "SiC2N4", "space_group": "Pn-3m", "lattice_lengths_A": [6.639, 6.639, 6.639], "face": "(100)", "cells_in_the_ending": 1, "outer_planes_before_relaxing": "N, C at 0.7 Å, N at 1.4 Å, Si at 2.4 Å (the cut goes through a plane of N₂, and leaves it partly filled, with N)", "on_the_relaxed_bare_face": "each element's outermost atom lies at a depth of 0.0 Å for N, 0.4 Å for C and 1.3 Å for Si", "hse06_gap_eV": 5.56, "r2scan_rvv10_gap_without_spin_orbit_coupling_eV": 4.79, "spin_orbit_coupling_included": false, "bare_ionisation_energy_eV": 8.78, "bare_electron_affinity_eV": 3.22}, "film": {"formula": "Ag", "space_group": "Fm-3m", "lattice_lengths_A": [4.083, 4.083, 4.083], "face": "(100)", "cells_in_the_ending": 1, "outer_planes_before_relaxing": "Ag, Ag at 2.0 Å", "note": "The lattice lengths are the unstrained crystal's, and the bare levels the strained film's.", "bare_work_function_eV": 4.26}, "fit": "5 cells of Ag(100) on 1 of SiC₂N₄(100), with [031] along [010], in 44.1 Å² and 72 atoms; the film is strained by +2.9% and +2.9% in the plane and −4.0% along its normal", "values": {"electron_barrier_eV": 3.34, "hole_barrier_eV": 2.22, "work_of_separation_J_per_m2": 1.01, "shortest_distance_across_A": 2.27, "interface_dipole_eV": -2.3}, "standard_errors": {}, "definitions": {"electron_barrier_eV": "The substrate's conduction edge less the Fermi level.", "hole_barrier_eV": "The Fermi level less the substrate's valence edge.", "work_of_separation_J_per_m2": "The energy to part the interface into two relaxed slabs, with the film still strained.", "shortest_distance_across_A": "The shortest distance between an atom of the substrate and one of the film.", "interface_dipole_eV": "How far joining raises the film's levels against the substrate's, from where a common vacuum level puts them."}, "search": ["the learned potential PET-MAD, with D3's dispersion, relaxed 32 placings, and has a work of separation of 1.06 J/m² for this one", "SiC₂N₄ ends, before relaxing and in one cell of its face, in N, C at 0.7 Å, N at 1.4 Å, Si at 2.4 Å (the cut goes through a plane of N₂, and leaves it partly filled, with N)"], "other_endings": [], "bonding": "shortest distance across 2.27 Å (Ag–N, the film's atom first); contacts within 1.17 times their covalent radii and 0.7 Å of both atoms' shortest: Ag–N 6.8 per nm² at 2.27–2.49 Å, Ag–Si 4.5 per nm² at 2.50–2.97 Å", "structure": {"cell_A": [[6.639, 0.0, 0.0], [0.0, 6.639, 0.0], [0.0, 0.0, 43.2]], "symbols": "N C N Si N N C C N N Si N N C C N N Si N N C C N N Si N N C C N N Si N N C C N N Si N C N Ag Ag Ag Ag Ag Ag Ag Ag Ag Ag Ag Ag Ag Ag Ag Ag Ag Ag Ag Ag Ag Ag Ag Ag Ag Ag Ag Ag Ag Ag", "substrate_atoms": 42, "positions_from_the_learned_potential_A": [[6.25, 0.35, 6.77], [5.96, 1.15, 7.58], [5.72, 2.09, 8.45], [4.47, 2.38, 9.4], [3.15, 1.41, 9.63], [4.36, 3.82, 10.26], [2.1, 1.26, 10.22], [5.11, 4.78, 10.4], [1.06, 1.09, 10.78], [5.75, 5.76, 10.59], [0.05, 0.04, 11.66], [5.67, 0.97, 12.59], [0.97, 5.67, 12.59], [4.98, 1.66, 13.28], [1.66, 4.98, 13.28], [4.29, 2.35, 13.98], [2.35, 4.29, 13.98], [3.32, 3.32, 14.94], [2.35, 2.35, 15.91], [4.29, 4.29, 15.91], [1.66, 1.66, 16.6], [4.98, 4.98, 16.6], [0.97, 0.97, 17.3], [5.67, 5.67, 17.3], [0.0, 0.0, 18.26], [5.67, 0.97, 19.23], [0.97, 5.67, 19.23], [4.98, 1.66, 19.92], [1.66, 4.98, 19.92], [4.29, 2.35, 20.62], [2.35, 4.29, 20.62], [3.46, 3.46, 21.54], [2.64, 2.59, 22.74], [4.52, 4.57, 22.24], [1.98, 1.86, 23.41], [5.12, 5.5, 22.71], [1.37, 1.16, 24.22], [5.73, 6.47, 23.14], [0.21, 6.54, 24.43], [1.04, 5.01, 24.39], [2.22, 4.77, 24.74], [3.33, 4.5, 25.09], [6.36, 2.63, 36.43], [0.39, 4.62, 34.51], [6.37, 2.63, 32.54], [0.4, 4.62, 30.6], [6.34, 2.62, 28.59], [0.23, 4.6, 26.72], [1.05, 6.61, 36.43], [1.72, 1.97, 34.51], [1.06, 6.61, 32.54], [1.71, 1.97, 30.59], [1.08, 6.6, 28.63], [1.67, 1.96, 26.64], [3.71, 1.3, 36.43], [4.37, 3.29, 34.51], [3.71, 1.3, 32.54], [4.37, 3.29, 30.6], [3.73, 1.35, 28.63], [4.36, 3.16, 26.59], [5.04, 5.29, 36.43], [5.7, 0.64, 34.51], [5.04, 5.29, 32.54], [5.71, 0.65, 30.58], [5.04, 5.26, 28.68], [5.76, 0.62, 26.6], [2.38, 3.96, 36.43], [3.05, 5.95, 34.51], [2.38, 3.96, 32.54], [3.05, 5.95, 30.58], [2.36, 3.95, 28.6], [3.18, 6.11, 26.77]], "relaxed_positions_A": [[6.25, 0.35, 6.77], [5.96, 1.15, 7.58], [5.72, 2.09, 8.45], [4.47, 2.38, 9.4], [3.15, 1.41, 9.63], [4.36, 3.82, 10.26], [2.1, 1.26, 10.22], [5.11, 4.78, 10.4], [1.06, 1.09, 10.78], [5.75, 5.76, 10.59], [0.05, 0.04, 11.66], [5.67, 0.97, 12.59], [0.97, 5.67, 12.59], [4.98, 1.66, 13.28], [1.66, 4.98, 13.28], [4.29, 2.35, 13.98], [2.35, 4.29, 13.98], [3.32, 3.32, 14.94], [2.35, 2.35, 15.91], [4.29, 4.29, 15.91], [1.66, 1.66, 16.6], [4.98, 4.98, 16.6], [0.97, 0.97, 17.3], [5.67, 5.67, 17.3], [0.0, 0.0, 18.26], [5.67, 0.97, 19.23], [0.97, 5.67, 19.23], [4.98, 1.66, 19.92], [1.66, 4.98, 19.92], [4.29, 2.35, 20.62], [2.35, 4.29, 20.62], [3.47, 3.46, 21.56], [2.64, 2.59, 22.74], [4.55, 4.57, 22.2], [1.96, 1.87, 23.41], [5.11, 5.49, 22.74], [1.32, 1.2, 24.2], [5.69, 6.45, 23.22], [0.19, 6.56, 24.51], [1.06, 5.06, 24.43], [2.25, 4.82, 24.74], [3.38, 4.54, 25.06], [6.36, 2.64, 36.43], [0.39, 4.63, 34.51], [6.37, 2.63, 32.54], [0.4, 4.62, 30.61], [6.34, 2.64, 28.62], [0.24, 4.59, 26.73], [1.05, 6.62, 36.43], [1.72, 1.97, 34.51], [1.05, 6.62, 32.54], [1.7, 1.97, 30.6], [1.08, 6.6, 28.65], [1.7, 1.95, 26.69], [3.7, 1.31, 36.43], [4.37, 3.3, 34.51], [3.71, 1.31, 32.54], [4.36, 3.29, 30.62], [3.73, 1.35, 28.65], [4.34, 3.21, 26.63], [5.03, 5.29, 36.43], [5.7, 0.64, 34.51], [5.04, 5.29, 32.54], [5.71, 0.65, 30.59], [5.05, 5.27, 28.71], [5.76, 0.65, 26.65], [2.38, 3.96, 36.43], [3.04, 5.95, 34.51], [2.38, 3.96, 32.54], [3.05, 5.96, 30.59], [2.35, 3.96, 28.61], [3.18, 6.09, 26.82]], "largest_force_eV_per_A": 0.059}, "notes_on_the_results": {"warnings": ["The slab of SiC₂N₄ carries a field, by which its levels are put 0.23 eV higher at the interface than in its middle. The values are less sure for that.", "SiC₂N₄'s bare levels, and so the dipole, are those of its partly filled plane, and may be far from a real surface's. So may the line-up, where the crystals hardly bond.", "The joined cell has rearranged, moving an atom of N in SiC₂N₄ by 2.4 Å, and another search could end elsewhere.", "Alone, the slab of SiC₂N₄ has rearranged, moving an atom of N by 3.4 Å. Its bare levels are that slab's, and the work is measured against it."]}, "run_times": ["structure search with the learned potential PET-MAD and D3 (72 atoms): 337 s on 16 vCPUs (AMD EPYC).", "r²SCAN+rVV10 potentials and edges of a bulk crystal in our DFT code (14 atoms): 5 s on 16 vCPUs (AMD EPYC).", "HSE06 band edges of a bulk crystal in our DFT code (14 atoms): 7 s on 16 vCPUs (AMD EPYC).", "r²SCAN+rVV10 relaxation of a slab in our DFT code, 3 runs (30 to 72 atoms): 34 to 342 s each on 16 vCPUs (AMD EPYC, Intel Xeon).", "r²SCAN+rVV10 single point of a slab in our DFT code, 3 runs (30 to 72 atoms): 22 to 245 s each on 16 vCPUs (AMD EPYC)."]}